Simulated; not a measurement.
{"reaction": "HfCp2Cl2 + SiH3OH → Hf(OSiH3)CpCl2 + CpH", "site": "SiH3OH stands for a lone silanol, in its smallest model. The surface is silica.", "what": "Exchange. It breaks Hf–C and H–O, and makes Hf–O and H–C.", "abbreviations": {"CpH": "cyclopentadiene, C5H6", "Cp": "cyclopentadienyl, C5H5"}, "about": "In area-selective deposition, unwanted growth often starts at a few sites or flaws of the surface that should stay bare. This is one first reaction at such a site, of a precursor, a fragment of one, an inhibitor, a co-reactant or a by-product. The second reactant is a small molecule that stands for one site of a surface, and its other groups only cap the bonds that would go on into the solid. It's free in the gas, so it lacks the solid's stiffness, crowding and neighbouring sites, and a cap that bends round and binds can set a value or a trend. Each molecule is taken as a monomer, though some dimerise, as many of Al's do. The entropies and rates are those of two free molecules, so they don't give a chance of sticking to a surface. The reaction was listed by rule, so the same pair may react faster in another way, and its molecules may never have been made. A complex may be held by a cap, and needn't be the lowest. Formulas show which atoms were joined at the start, and no multiple bonds.", "method": {"program": "PySCF 2.15.1, in Gaussian basis sets with density fitting. Elements beyond Kr have scalar-relativistic core potentials, and lighter ones no relativity.", "search": "The learned potential OrbMol-v2 searched each molecule's shapes, conformers and spins. It sought the path from random guesses with the bonds half made, and by drawing the free molecules together, and followed each saddle down on both sides. Isomers of one complex are taken to interconvert freely.", "structures": "The lowest few forms of each molecule and the lowest path's saddles were relaxed in ωB97X-D3(BJ), in def2-TZVP with def2-SVP on C and H. So were that path's intermediates, and the reactants' complex and the deepest one where the potential binds them by over 34 kJ/mol, in one whole spin. That functional also gave the harmonic vibrations (by finite differences), the dipoles, the Mayer bond orders and the Hirshfeld charges, whose free atoms are spherical, spin-restricted Hartree–Fock ones.", "energies": "Single points on those structures in def2-TZVPD, with no counterpoise correction. ωB97M-V is the main method, and each molecule has the spin that is lowest in it. Open shells are unrestricted, and so is a singlet saddle, pair's complex or molecule with a partly filled d shell, where ωB97X-D3(BJ) finds that lower. Those states were tested for stability only in that functional, from which the others start. The d⁰ molecules of Cr, Ru and Os were tested too, unless a doubt says otherwise, but are taken as open shells only where all four functionals prefer that by 8 kJ/mol or more, since exact exchange favours it. Other singlet molecules are restricted and untested. r²SCAN has no exact exchange, and usually puts barriers too low. Spin–orbit coupling is left out, but for the levels of free O, OH and halogen atoms, which are from separate first-order PBE0 runs in our DFT code.", "thermal_terms": "Ideal gases at 1 bar, of rigid rotors with unscaled harmonic vibrations, each in one conformer. The entropy of modes under about 100 cm⁻¹ is damped by Grimme's formula. All the methods share these terms.", "rates": "Transition-state theory from the free reactants over each saddle, with Eckart's tunnelling. That is in series with their meeting, as hard spheres 5 Å across, and with the products' parting, by detailed balance with such a meeting (or for a single product, with its falling apart at kT/h). They're forward rates, in the limit of high pressure, with any complex in a steady state. An error of 10 kJ/mol changes one eightfold at 300 °C. The shared entropies' error can be tenfold too, and isn't in the spread."}, "known_errors": ["Against measurements on small molecules, ωB97M-V missed three of our five marks. Its reaction enthalpies are off by 7 kJ/mol on average (8%) in 27 cases with no transition metal, which passed, and by 20 (24%) in 14 with one, which missed. Its 16 rates of abstraction are off threefold on average, which passed. Its 12 other rates are off twentyfold, and their changes between like cases by 106%, which missed. The worst are its only two of transition metals: Ti(NMe2)4 with NH3 is ten million times too slow, for no known reason, and Fe(CO)4 with H2, which changes spin, 20,000 times too fast. Its 20 activation energies are off by 7 kJ/mol (42%), which missed. In that order CCSD(T), which lacks that Ti case, is off by 6%, 16%, elevenfold, eightfold and 21%. Four more cases have no calculated rate. Nearly all the rates are of silanes and germanes, and none is of Mo, W, Ru, Rh or Ir, nor of an exchange between centres, a silylation, an addition to an oxo or a transfer of O.", "In 47 random cases with a rate, most of them small, a separate search from other random starts gave one over ten times higher in 1 (2%), by 300,000 times, and over ten times lower in 2.", "DFT refines only the potential's lowest saddle for a stage, unless that fails. ", "No site's model was checked against a measurement on a surface. So a small difference between two sites may be chance."], "molecules": {"HfCp2Cl2": {"spin": "singlet", "reacting_bonds": ["Hf–C 2.48 Å, order 0.39; summed over that group's 5 donor atoms, 1.80"], "charges_e": ["Hf +0.51"], "dipole_D": 4.73, "symmetry_number": 2}, "SiH3OH": {"spin": "singlet", "reacting_bonds": ["H–O 0.96 Å, order 0.94"], "dipole_D": 1.35, "symmetry_number": 1}, "Hf(OSiH3)CpCl2": {"spin": "singlet", "reacting_bonds": ["Hf–O 1.93 Å, order 1.04"], "charges_e": ["Hf +0.64"], "dipole_D": 3.93, "symmetry_number": 1}, "CpH": {"spin": "singlet", "reacting_bonds": ["H–C 1.11 Å, order 0.92"], "dipole_D": 0.49, "symmetry_number": 2}}, "reaction_enthalpy_at_298_K_kJ_mol": {"ωB97M-V": -13.5, "PW6B95-D3(BJ)": -4.7, "PBE0-D3(BJ)": -12.1, "r²SCAN-D4": -24.2, "range": "19.5 kJ/mol, 143% of their mean size", "signs": "agree"}, "of_which_zero_point_kJ_mol": -4.3, "reaction_entropy_at_298_K_J_mol_K": 28.8, "ωB97M-V_reaction_free_energy_at_1_bar_kJ_mol": {"100 °C": -23.4, "200 °C": -25.0, "300 °C": -26.3, "400 °C": -27.4}, "paths": [{"whole_spin": "singlet", "tries": 176, "path": "The lowest found. A lower one may exist.", "stages": [{"saddle_between": "the reactants' complex and the products' complex, by descents on the potential, whose saddle is like this one", "imaginary_mode_cm-1": "1186i", "enthalpy_over_the_free_reactants_at_298_K_kJ_mol": {"ωB97M-V": 59.4, "PW6B95-D3(BJ)": 64.5, "PBE0-D3(BJ)": 51.3, "r²SCAN-D4": 38.8, "range": "25.7 kJ/mol, 48% of their mean size", "signs": "agree"}, "of_which_zero_point_kJ_mol": -9.7, "entropy_at_298_K_J_mol_K": -177.4, "parting": ["Hf–C 2.57 Å, order 0.43; summed over that group's 5 donor atoms, 0.74", "H–O 1.28 Å, order 0.32"], "forming": ["Hf–O 2.09 Å, order 0.63", "H–C 1.36 Å, order 0.52"], "charge_on_the_first_reactants_atoms_e": 0.09, "structure_Å": "Hf 0.00 0.00 0.00; C 1.65 0.09 -1.96; H 2.21 0.87 -1.42; C 0.60 0.35 -2.93; H 0.11 1.31 -3.09; C 0.32 -0.83 -3.58; H -0.46 -0.99 -4.33; C 1.15 -1.88 -3.01; H 1.29 -2.88 -3.43; C 2.04 -1.25 -2.09; H 2.83 -1.75 -1.52; C 2.15 -0.40 1.22; H 3.09 -0.34 0.68; C 1.50 0.67 1.88; H 1.85 1.71 1.91; C 0.30 0.18 2.44; H -0.44 0.77 2.98; C 0.21 -1.21 2.14; H -0.62 -1.86 2.41; C 1.35 -1.57 1.39; H 1.56 -2.55 0.98; Cl 0.04 2.38 -0.39; Cl -2.35 0.07 0.47; O -0.47 -1.80 -0.95; H 0.30 -2.01 -1.96; Si -1.80 -2.79 -0.88; H -1.41 -4.04 -1.59; H -2.11 -3.12 0.53; H -2.97 -2.20 -1.55"}], "lowest_complexes_found": [{"what": "the reactants' complex", "enthalpy_over_the_free_reactants_at_298_K_kJ_mol": {"ωB97M-V": -28.5, "PW6B95-D3(BJ)": -28.3, "PBE0-D3(BJ)": -29.4, "r²SCAN-D4": -27.4, "range": "2.0 kJ/mol, 7% of their mean size", "signs": "agree"}, "entropy_at_298_K_J_mol_K": -150.5, "parting": ["Hf–C 2.47 Å, order 0.41; summed over that group's 5 donor atoms, 1.86", "H–O 0.97 Å, order 0.88"], "forming": ["Hf–O 3.93 Å, order 0.05", "H–C 3.10 Å, order 0.00"], "charge_on_the_first_reactants_atoms_e": 0.06}]}], "rates": {"°C": [100, 200, 300, 400], "log10_rate_constant_cm3_per_molecule_and_s": {"ωB97M-V": [-23.6, -21.9, -20.7, -19.9], "PW6B95-D3(BJ)": [-24.3, -22.5, -21.2, -20.3], "PBE0-D3(BJ)": [-22.5, -21.0, -20.0, -19.2], "r²SCAN-D4": [-20.7, -19.6, -18.8, -18.3], "range": [3.6, 2.9, 2.4, 2.0]}, "ωB97M-V_log10_chance_per_collision": [-14.2, -12.5, -11.4, -10.5], "ωB97M-V_limited_at_300_°C_by": "a saddle", "ωB97M-V_tunnelling_factor_at_the_highest_saddle": [2.8, 1.8, 1.5, 1.3]}, "doubts": ["Some of these results are doubtful; see the notes after them."], "notes_on_the_results": {"doubts": ["On the potential the singlet saddle's descent towards the reactants stops in a strained form, about 36 kJ/mol over them. The way between the two wasn't sought, so the barrier may be higher."]}, "run_times": ["search over shapes, conformers and spins, with the learned potential OrbMol-v2, 4 runs (6 to 23 atoms): 14 to 182 s each on 4 vCPUs (AMD EPYC, Intel Xeon).", "ωB97X-D3(BJ) relaxations and vibrations, and single points in four functionals, in PySCF (23 atoms): 2,091 s on 16 vCPUs (AMD EPYC).", "ωB97X-D3(BJ) relaxations and vibrations, and single points in four functionals, in PySCF, 2 runs (6 to 11 atoms): 55 to 154 s each on 4 vCPUs (AMD EPYC).", "ωB97X-D3(BJ) relaxations and vibrations, and single points in four functionals, in PySCF (18 atoms): 2,291 s on 8 vCPUs (AMD EPYC).", "search for a reaction's path, with the learned potential OrbMol-v2, 2 runs (29 atoms): 1,520 to 1,571 s each on 16 vCPUs (AMD EPYC).", "ωB97X-D3(BJ) saddle search and vibrations, and single points in four functionals, in PySCF (29 atoms): 4,078 s on 16 vCPUs (AMD EPYC).", "ωB97X-D3(BJ) relaxation of a complex, its vibrations, and single points in four functionals, in PySCF (29 atoms): 4,864 s on 16 vCPUs (AMD EPYC)."]}